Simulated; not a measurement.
{"material": "Pm-3m RbGeI₃(110) on F-43m AlAs(110)", "family": "junctions of semiconductors and insulators", "design": {"substrate": "AlAs", "film": "RbGeI3", "fit": 1}, "method": "One abrupt interface between two stoichiometric slabs in vacuum, at 0 K, with the film strained to the substrate. Each crystal was relaxed beforehand in r²SCAN+rVV10 in VASP. The learned potential PET-MAD ranked its faces and endings, and with D3 chose the arrangement, and but for a ferromagnet set the film's thinning and inner displacements and each slab's far face, which DFT holds as they are. r²SCAN+rVV10 in our DFT code (PAW, 480 eV, dipole correction) relaxed up to 6 Å on each side of the interface, and the same atoms of each slab alone, for up to three pairs of endings. The values are those of the pair with the highest work of separation less what its two cuts cost in the potential. Band edges are those of the unstrained bulk crystals in HSE06, plus any spin–orbit shift from r²SCAN in VASP, lined up by the atoms' potentials in each slab's middle, and followed to the interface along any field there.", "check_against_measurements": {"summary": "The valence offsets were compared with published measurements on 103 pairs, whatever face was measured, and the conduction offsets on 40, many of them derived from measured gaps. They were 0.91 and 0.93 eV off (root mean square). Half of the valence offsets were within 0.38 eV, but 19 missed by over 1 eV, and the worst by 3.9 eV. Sorted afterwards, those with a face that is said to be made neutral by a partly filled plane, or with a warning of a field, did no better than predicting no change, and those with a gap of over 6 eV were about 1.2 eV off. The work and the dipole are unchecked. About a fifth of the library was added after this comparison: most of its magnets, ordered alloys and semimetals, every crystal of over 24 atoms, and those with Pr, Nd or a noble gas.", "properties": {"valence offset": {"bar": "missed, with a mean error in a change of 0.92 eV, against a bar of 0.35 and 1.76 for predicting no change", "least_change_taken_as_resolved": "0.95 eV"}, "conduction offset": {"bar": "missed, with a mean error in a change of 0.70 eV, against a bar of 0.35 and 1.42 for predicting no change", "least_change_taken_as_resolved": "0.95 eV"}}}, "known_limit": "An outer plane is only partly filled on RbGeI₃(110) (which keeps I of a plane of I₂). Such a face's bare levels may be far from a real surface's, and so may the line-up where the crystals hardly bond. The comparison with measurements didn't count these among its partly filled polar planes. Our DFT code often warns that a k-mesh, which is shifted off Γ, lacks the crystal's symmetry. For 107 bulk crystals with that warning, the HSE06 gaps were within 0.1 eV of VASP's. Its effect on the slabs is untested.", "warnings": ["Nothing tests whether the two crystals would react, or whether this interface could be grown. Other faces, endings or oxygen contents can give very different values."], "substrate": {"formula": "AlAs", "space_group": "F-43m", "lattice_lengths_A": [5.667, 5.667, 5.667], "face": "(110)", "cells_in_the_ending": 1, "outer_planes_before_relaxing": "AlAs, AlAs at 2.0 Å", "hse06_gap_eV": 1.98, "spin_orbit_coupling_included": true, "bare_ionisation_energy_eV": 5.74, "bare_electron_affinity_eV": 3.76}, "film": {"formula": "RbGeI3", "space_group": "Pm-3m", "lattice_lengths_A": [5.826, 5.826, 5.826], "face": "(110)", "cells_in_the_ending": 1, "outer_planes_before_relaxing": "I, RbGeI at 2.1 Å", "hse06_gap_eV": 0.36, "spin_orbit_coupling_included": true, "bare_ionisation_energy_eV": 4.87, "bare_electron_affinity_eV": 4.51}, "fit": "1 cell of RbGeI₃(110) on 2 of AlAs(110), with [001] along [001], in 45.4 Å² and 66 atoms; the film is strained by −2.7% and −2.7% in the plane and +2.3% along its normal", "values": {"valence_offset_eV": -0.04, "conduction_offset_eV": -1.66, "work_of_separation_J_per_m2": 0.3, "shortest_distance_across_A": 2.85, "interface_dipole_eV": -0.91, "alignment": "between types I and II, as the two valence edges are nearly level"}, "standard_errors": {}, "definitions": {"valence_offset_eV": "The film's valence edge less the substrate's.", "conduction_offset_eV": "The film's conduction edge less the substrate's.", "work_of_separation_J_per_m2": "The energy to part the interface into two relaxed slabs, with the film still strained.", "shortest_distance_across_A": "The shortest distance between an atom of the substrate and one of the film.", "interface_dipole_eV": "How far joining raises the film's levels against the substrate's, from where a common vacuum level puts them."}, "search": ["the learned potential PET-MAD, with D3's dispersion, relaxed 32 placings, and has a work of separation of 0.30 J/m² for this one", "AlAs ends, before relaxing and in one cell of its face, in AlAs, AlAs at 2.0 Å", "RbGeI₃ ends, before relaxing and in one cell of its face, in I, RbGeI at 2.1 Å"], "other_endings": [], "bonding": "shortest distance across 2.85 Å (I–Al, the film's atom first); contacts within 1.17 times their covalent radii and 0.7 Å of both atoms' shortest: I–Al 2.2 per nm² at 2.85 Å, Rb–As 2.2 per nm² at 3.84 Å", "structure": {"cell_A": [[0.0, 5.667, 0.0], [-8.015, 0.0, 0.0], [0.0, 0.0, 56.0]], "symbols": "Al As Al As Al As Al As Al As Al As Al As Al As Al As Al As Al As Al As Al As Al As Al As Al As Al As Al As I Rb Ge I I I Rb Ge I I I Rb Ge I I I Rb Ge I I I Rb Ge I I I Rb Ge I I", "substrate_atoms": 36, "positions_from_the_learned_potential_A": [[-4.01, 5.24, 7.3], [-2.01, 4.08, 6.62], [-2.0, 2.85, 8.75], [-4.01, 1.43, 8.86], [-4.01, 5.65, 10.86], [-2.0, 4.22, 10.82], [-2.0, 2.83, 12.84], [-4.01, 1.42, 12.84], [-4.01, 0.0, 14.85], [-2.0, 4.25, 14.85], [-2.0, 2.83, 16.85], [-4.01, 1.42, 16.85], [-4.01, 5.65, 18.84], [-2.0, 4.24, 18.85], [-1.99, 2.85, 20.9], [-4.01, 1.43, 20.82], [-4.0, 5.24, 22.36], [-2.02, 4.06, 23.0], [-0.0, 5.24, 7.3], [-6.01, 4.08, 6.62], [-6.01, 2.85, 8.75], [-0.0, 1.43, 8.86], [-8.01, 5.65, 10.86], [-6.01, 4.22, 10.82], [-6.01, 2.83, 12.84], [0.0, 1.42, 12.84], [0.0, 0.0, 14.85], [-6.01, 4.25, 14.85], [-6.01, 2.83, 16.85], [-8.01, 1.42, 16.85], [-8.01, 5.66, 18.85], [-6.01, 4.22, 18.88], [-6.03, 2.84, 20.95], [-0.0, 1.41, 20.85], [-0.03, 5.41, 22.64], [-6.01, 4.1, 23.05], [-3.81, 1.22, 49.38], [-2.68, 4.05, 47.21], [-6.13, 1.22, 47.96], [-6.76, 4.04, 48.05], [-0.8, 1.21, 45.64], [-4.95, 1.22, 45.43], [-6.7, 4.05, 43.46], [-2.69, 1.21, 43.46], [-2.69, 4.05, 43.46], [-4.69, 1.21, 41.36], [-0.69, 1.21, 41.36], [-2.69, 4.05, 39.25], [-6.7, 1.21, 39.25], [-6.7, 4.05, 39.25], [-0.69, 1.21, 37.14], [-4.69, 1.21, 37.14], [-6.7, 4.05, 35.04], [-2.69, 1.21, 35.04], [-2.69, 4.05, 35.04], [-4.69, 1.21, 32.93], [-0.69, 1.21, 32.93], [-2.69, 4.05, 30.82], [-6.7, 1.21, 30.82], [-6.7, 4.05, 30.82], [-0.98, 1.22, 28.87], [-4.91, 1.22, 28.52], [-6.64, 4.03, 26.89], [-2.43, 1.16, 26.52], [-2.77, 4.05, 26.77], [-8.01, 1.2, 24.99]], "relaxed_positions_A": [[-4.01, 5.24, 7.3], [-2.01, 4.08, 6.62], [-2.0, 2.85, 8.75], [-4.01, 1.43, 8.86], [-4.01, 5.65, 10.86], [-2.0, 4.22, 10.82], [-2.0, 2.83, 12.84], [-4.01, 1.42, 12.84], [-4.01, 0.0, 14.85], [-2.0, 4.25, 14.85], [-2.0, 2.83, 16.85], [-4.01, 1.42, 16.85], [-4.02, 5.65, 18.83], [-2.01, 4.24, 18.86], [-2.0, 2.85, 20.91], [-4.01, 1.44, 20.83], [-4.01, 5.25, 22.38], [-2.03, 4.06, 23.03], [-0.0, 5.24, 7.3], [-6.01, 4.08, 6.62], [-6.01, 2.85, 8.75], [-0.0, 1.43, 8.86], [-8.01, 5.65, 10.86], [-6.01, 4.22, 10.82], [-6.01, 2.83, 12.84], [0.0, 1.42, 12.84], [0.0, 0.0, 14.85], [-6.01, 4.25, 14.85], [-6.01, 2.83, 16.85], [-8.01, 1.42, 16.85], [-8.01, 5.66, 18.85], [-6.02, 4.22, 18.88], [-6.03, 2.85, 20.96], [-0.01, 1.41, 20.86], [-0.03, 5.38, 22.61], [-6.01, 4.11, 23.08], [-3.85, 1.23, 49.38], [-2.71, 4.06, 47.21], [-6.16, 1.24, 47.96], [-6.79, 4.05, 48.05], [-0.83, 1.23, 45.64], [-4.98, 1.23, 45.43], [-6.73, 4.06, 43.46], [-2.72, 1.23, 43.46], [-2.72, 4.06, 43.46], [-4.73, 1.23, 41.36], [-0.72, 1.23, 41.36], [-2.72, 4.06, 39.25], [-6.73, 1.23, 39.25], [-6.73, 4.06, 39.25], [-0.72, 1.23, 37.14], [-4.73, 1.23, 37.14], [-6.73, 4.06, 35.04], [-2.72, 1.23, 35.04], [-2.72, 4.06, 35.04], [-4.73, 1.23, 32.93], [-0.72, 1.23, 32.93], [-2.72, 4.06, 30.82], [-6.73, 1.23, 30.82], [-6.73, 4.06, 30.82], [-1.0, 1.24, 28.89], [-4.92, 1.23, 28.6], [-6.59, 4.06, 26.87], [-2.36, 1.18, 26.5], [-2.73, 4.06, 26.71], [-7.98, 1.23, 25.02]], "largest_force_eV_per_A": 0.043}, "run_times": ["structure search with the learned potential PET-MAD and D3 (66 atoms): 105 s on 16 vCPUs (AMD EPYC).", "r²SCAN+rVV10 potentials and edges of a bulk crystal in our DFT code, 2 runs (2 to 5 atoms): 4 to 12 s each on 16 vCPUs (AMD EPYC, Intel Xeon).", "HSE06 band edges of a bulk crystal in our DFT code, 2 runs (2 to 5 atoms): 6 to 18 s each on 16 vCPUs (AMD EPYC).", "r²SCAN+rVV10 relaxation of a slab in our DFT code, 3 runs (30 to 66 atoms): 17 to 124 s each on 16 vCPUs (AMD EPYC, Intel Xeon).", "r²SCAN+rVV10 single point of a slab in our DFT code, 3 runs (30 to 66 atoms): 22 to 87 s each on 16 vCPUs (AMD EPYC, Intel Xeon)."]}